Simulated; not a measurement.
{"material": "amorphous Si₈₄Sc₁₆ oxynitride with 35% N", "family": "silicate, aluminate and oxynitride glasses", "design": {"Al": 0, "Mg": 0, "Sr": 0, "La": 0, "Y": 0, "Sc": 16, "Ta": 0, "Ti": 0, "nitrogen": 35}, "nominal_atomic_percent": {"Si": 31.89, "Sc": 6.07, "O": 40.32, "N": 21.71}, "method": "One small cell of this glass, which a learned potential quenched from the melt. r²SCAN in the DFT code relaxed the atoms without spin, in a cell whose volume the potential had set, and HSE06 was run on the result. A gap lies between a cell's highest filled and lowest empty levels at Γ, so tail and defect states count. The formation energy is from the elements' crystals and O₂ and N₂ molecules, with no correction. The quench is many orders of magnitude faster than any real melt's, and the glass has no hydrogen or pores, so a deposited film may be denser or lighter. This composition may crystallise, unmix or lose nitrogen when it is really melted.", "check_against_measurements": "None of these values has been checked against measurements.", "atoms_in_the_cell": {"N": 18, "O": 33, "Sc": 4, "Si": 27}, "shows_crystalline_order": false, "formation_energy_ev_per_atom": -2.222, "r2scan_gap_ev": 3.443, "hse06_gap_ev": 4.4, "relaxation": {"converged": true, "steps": 8, "energy_change_ev": -0.142, "largest_force_left_ev_per_angstrom": 0.029}, "structure_from_the_learned_potential": {"cubic_cell_side_angstrom": 10.154, "positions_angstrom": {"N": [[3.521, 4.544, 4.938], [1.089, 4.245, 0.654], [1.763, 0.091, 3.444], [5.985, 6.0, 1.539], [6.927, 1.417, 8.595], [5.305, 5.503, 8.003], [0.042, 1.87, 4.187], [1.815, 6.961, 9.897], [8.003, 4.878, 7.23], [0.868, 4.848, 4.017], [2.954, 5.739, 2.268], [4.191, 0.543, 7.748], [8.529, 3.762, 4.789], [0.431, 6.76, 2.097], [0.428, 1.91, 1.358], [6.758, 4.113, 9.607], [8.948, 4.501, 2.159], [5.191, 3.847, 2.865]], "O": [[8.767, 6.529, 3.996], [9.192, 2.989, 8.669], [0.178, 5.374, 8.463], [0.129, 9.42, 5.653], [5.755, 8.493, 0.443], [8.144, 7.873, 1.391], [9.5, 9.219, 3.168], [4.628, 2.843, 8.625], [4.832, 9.718, 2.646], [8.411, 1.594, 6.215], [7.371, 6.773, 9.378], [2.826, 7.02, 4.603], [0.417, 7.792, 7.686], [6.752, 8.341, 4.129], [5.997, 3.567, 5.548], [4.296, 1.872, 4.976], [1.953, 9.608, 8.908], [7.307, 1.371, 3.734], [2.689, 2.336, 2.083], [6.446, 10.105, 6.348], [2.152, 1.108, 6.664], [4.103, 4.516, 0.321], [2.223, 2.003, 9.37], [3.131, 8.98, 1.024], [2.5, 6.147, 7.371], [6.609, 5.986, 5.278], [0.411, 9.04, 0.769], [8.356, 7.695, 6.231], [3.972, 9.579, 5.206], [8.226, 2.58, 0.761], [8.758, 9.731, 7.787], [4.87, 0.765, 0.172], [0.392, 3.693, 6.51]], "Sc": [[4.081, 6.019, 6.331], [3.183, 8.763, 3.545], [5.982, 10.11, 4.396], [6.986, 4.102, 1.765]], "Si": [[1.276, 6.553, 8.298], [4.717, 3.452, 4.476], [2.518, 5.509, 3.966], [5.213, 1.337, 8.818], [6.95, 5.501, 8.468], [0.278, 10.077, 4.208], [7.286, 4.528, 5.698], [7.611, 7.242, 4.862], [8.398, 2.051, 4.652], [6.785, 7.25, 0.721], [9.725, 3.383, 1.201], [1.855, 2.688, 0.65], [0.113, 3.617, 4.925], [1.606, 5.885, 1.103], [9.764, 5.646, 3.089], [1.82, 8.658, 0.051], [9.506, 8.636, 6.857], [1.342, 1.574, 2.76], [7.737, 2.711, 9.352], [7.606, 0.589, 7.224], [2.534, 0.814, 8.264], [4.522, 5.115, 1.838], [9.549, 4.235, 7.676], [4.704, 9.554, 1.04], [5.03, 4.287, 9.161], [9.657, 8.224, 1.852], [3.702, 0.767, 6.086]]}}, "structure_relaxed_by_dft": {"cubic_cell_side_angstrom": 10.154, "positions_angstrom": {"N": [[3.551, 4.598, 4.96], [1.082, 4.258, 0.678], [1.761, 0.105, 3.463], [6.0, 5.972, 1.542], [6.927, 1.43, 8.565], [5.286, 5.489, 8.005], [0.02, 1.852, 4.184], [1.815, 6.974, 9.894], [8.002, 4.88, 7.232], [0.88, 4.846, 4.037], [2.965, 5.718, 2.267], [4.179, 0.528, 7.747], [8.526, 3.769, 4.782], [0.433, 6.752, 2.096], [0.458, 1.924, 1.339], [6.746, 4.101, 9.601], [8.949, 4.485, 2.176], [5.182, 3.833, 2.878]], "O": [[8.772, 6.545, 3.955], [9.195, 3.007, 8.68], [0.178, 5.358, 8.489], [0.14, 9.444, 5.677], [5.755, 8.467, 0.442], [8.151, 7.868, 1.398], [9.504, 9.212, 3.208], [4.636, 2.825, 8.619], [4.821, 9.715, 2.633], [8.433, 1.588, 6.203], [7.383, 6.752, 9.379], [2.793, 7.046, 4.579], [0.382, 7.793, 7.703], [6.73, 8.324, 4.105], [6.02, 3.55, 5.553], [4.268, 1.903, 5.002], [1.942, 9.628, 8.924], [7.311, 1.36, 3.738], [2.723, 2.306, 2.051], [6.454, 10.126, 6.297], [2.141, 1.094, 6.671], [4.096, 4.47, 0.331], [2.249, 2.025, 9.364], [3.132, 8.975, 1.026], [2.449, 6.183, 7.352], [6.625, 5.981, 5.244], [0.432, 9.05, 0.817], [8.358, 7.714, 6.182], [3.971, 9.59, 5.214], [8.232, 2.574, 0.762], [8.722, 9.716, 7.78], [4.876, 0.745, 0.16], [0.396, 3.694, 6.514]], "Sc": [[4.044, 6.055, 6.347], [3.193, 8.787, 3.556], [5.995, 10.1, 4.361], [6.984, 4.083, 1.796]], "Si": [[1.245, 6.56, 8.313], [4.726, 3.469, 4.495], [2.529, 5.527, 3.971], [5.218, 1.318, 8.803], [6.935, 5.489, 8.472], [0.273, 10.105, 4.236], [7.288, 4.54, 5.704], [7.609, 7.239, 4.829], [8.388, 2.061, 4.646], [6.794, 7.227, 0.716], [9.722, 3.375, 1.207], [1.88, 2.723, 0.641], [0.109, 3.61, 4.93], [1.618, 5.892, 1.108], [9.772, 5.631, 3.094], [1.818, 8.667, 0.064], [9.489, 8.64, 6.853], [1.373, 1.552, 2.708], [7.738, 2.706, 9.358], [7.6, 0.594, 7.199], [2.535, 0.827, 8.268], [4.537, 5.09, 1.843], [9.549, 4.238, 7.674], [4.711, 9.536, 1.031], [5.027, 4.268, 9.166], [9.658, 8.224, 1.876], [3.696, 0.789, 6.088]]}}, "run_times": ["a learned potential's quench at 7 K/ps in LAMMPS, 4 melts to a run, 4 runs (398 to 403 atoms): 4,019 to 4,262 s each on 4 vCPUs (AMD EPYC).", "a learned potential's quench of 6 small cells in LAMMPS (79 atoms): 271 s on 4 vCPUs (AMD EPYC).", "r²SCAN relaxation, 6 runs (79 to 82 atoms): 26 to 61 s each on 16 vCPUs (Intel Xeon).", "r²SCAN single point, 6 runs (79 to 82 atoms): 8 to 14 s each on 16 vCPUs (Intel Xeon).", "HSE06 single point, 6 runs (79 to 82 atoms): 26 to 41 s each on 16 vCPUs (AMD EPYC, Intel Xeon)."]}